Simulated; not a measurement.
{"material": "Pm-3m HfRu(110) on Pnma Ca₂Sn(100)", "family": "metals on semiconductors and insulators", "design": {"substrate": "Ca2Sn", "film": "HfRu", "fit": 1}, "method": "One abrupt interface between two stoichiometric slabs in vacuum, at 0 K, with the film strained to the substrate. Each crystal was relaxed beforehand in r²SCAN+rVV10 in VASP. The learned potential PET-MAD ranked its faces and endings, and with D3 chose the arrangement, and but for a ferromagnet set the film's thinning and inner displacements and each slab's far face, which DFT holds as they are. r²SCAN+rVV10 in our DFT code (PAW, 480 eV, dipole correction) relaxed up to 6 Å on each side of the interface, and the same atoms of each slab alone, for up to three pairs of endings. The values are those of the pair with the highest work of separation less what its two cuts cost in the potential. Band edges are those of the unstrained bulk crystals in HSE06, plus any spin–orbit shift from r²SCAN in VASP, lined up by the atoms' potentials in each slab's middle, and followed to the interface along any field there.", "check_against_measurements": {"summary": "The barriers were compared with published measurements on 249 pairs, whatever face was measured and with a pair's two barriers related by its measured gap, and were 0.45 eV off for electrons and 0.53 for holes (root mean square), with the largest misses on wide gaps. Their differences between two substrates under one metal beat predicting none, though for electrons only narrowly without the gaps of over 5 eV, but those between two metals on one substrate didn't: they were 0.44 eV off against 0.38, though 70% of those measured at 0.2 eV or more had the right sign. The works were compared with those of 62 pairs, mostly from liquid drops on ceramics or glass and then raised by 28% (the median by which the solid metals' calculated surface energies exceed their liquids' measured surface tensions), and were 0.76 J/m² too high on average, most of all on nitrides, SiC and diamond, and their differences were worse than predicting none (1.04 against 0.54 J/m²). The dipole is unchecked. Where two metals' barriers were calculated to differ by 0.65 eV or more, the measured difference was typically a third of that, so a ranking of metals is the calculation's, and may not hold in real contacts. The 25 electron barriers that were calculated at 0.6 eV or less, with 1.5 eV or more for holes, were 0.5 eV too low on average. About a fifth of the library was added after this comparison: most of its magnets, ordered alloys and semimetals, every crystal of over 24 atoms, and those with Pr, Nd or a noble gas. Eleven electron barriers with those metals, seven of them Cr's, were then 0.77 eV off, or 0.43 without Cr on BN, which was 2.2 eV too low. Three more were stopped unfinished.", "properties": {"electron barrier": {"bar": "missed, with an error in a change of substrate of 0.63 eV, against a bar of 0.40 and 1.31 for predicting no change", "least_change_taken_as_resolved": "0.65 eV"}, "hole barrier": {"bar": "missed, with an error in a change of substrate of 0.80 eV, against a bar of 0.40 and 1.71 for predicting no change", "least_change_taken_as_resolved": "0.8 eV"}}, "failed": {"a barrier's change between two metals on one substrate": "an error of 0.44 eV, against a bar of 0.40 and 0.38 for predicting no change", "work of separation": "an error in a change of 1.04 J/m², against a bar of 0.45 and 0.54 for predicting no change"}}, "known_limit": "Against measurements of liquid metals on crystals with a gap, this method's works of separation did worse than predicting no change. They are those of ideal, clean faces, and can be many times the measured ones, above all on diamond, SiC and nitrides.", "warnings": ["Nothing tests whether the two crystals would react, or whether this interface could be grown. Other faces, endings or oxygen contents can give very different values."], "substrate": {"formula": "Ca2Sn", "space_group": "Pnma", "lattice_lengths_A": [7.907, 5.04, 9.531], "face": "(100)", "cells_in_the_ending": 1, "outer_planes_before_relaxing": "Ca, Ca at 1.1 Å, Sn₂ at 1.8 Å, Ca at 2.5 Å", "hse06_gap_eV": 0.38, "spin_orbit_coupling_included": true, "bare_ionisation_energy_eV": 2.44, "bare_electron_affinity_eV": 2.06}, "film": {"formula": "HfRu", "space_group": "Pm-3m", "lattice_lengths_A": [3.219, 3.219, 3.219], "face": "(110)", "cells_in_the_ending": 1, "outer_planes_before_relaxing": "HfRu, HfRu at 2.3 Å", "bare_work_function_eV": 4.34}, "fit": "6 cells of HfRu(110) on 2 of Ca₂Sn(100), with [1-10] along [001], in 96.1 Å² and 144 atoms; the film is strained by +4.7% and +4.4% in the plane and −3.8% along its normal", "values": {"electron_barrier_eV": 0.26, "hole_barrier_eV": 0.12, "work_of_separation_J_per_m2": 1.72, "shortest_distance_across_A": 2.56, "interface_dipole_eV": 2.03}, "standard_errors": {}, "definitions": {"electron_barrier_eV": "The substrate's conduction edge less the Fermi level.", "hole_barrier_eV": "The Fermi level less the substrate's valence edge.", "work_of_separation_J_per_m2": "The energy to part the interface into two relaxed slabs, with the film still strained.", "shortest_distance_across_A": "The shortest distance between an atom of the substrate and one of the film.", "interface_dipole_eV": "How far joining raises the film's levels against the substrate's, from where a common vacuum level puts them."}, "search": ["the learned potential PET-MAD, with D3's dispersion, relaxed 32 placings, and has a work of separation of 1.90 J/m² for this one", "Ca₂Sn ends, before relaxing and in one cell of its face, in Ca, Ca at 1.1 Å, Sn₂ at 1.8 Å, Ca at 2.5 Å", "HfRu ends, before relaxing and in one cell of its face, in HfRu, HfRu at 2.3 Å"], "other_endings": [], "bonding": "shortest distance across 2.56 Å (Ru–Ca, the film's atom first); contacts within 1.17 times their covalent radii and 0.7 Å of both atoms' shortest: Ru–Ca 5.2 per nm² at 2.56–3.59 Å, Hf–Sn 5.2 per nm² at 3.11–3.50 Å, Hf–Ca 4.2 per nm² at 3.25–3.33 Å", "structure": {"cell_A": [[0.0, 9.531, 0.0], [-10.081, 0.0, 0.0], [0.0, 0.0, 50.4]], "symbols": "Ca Ca Sn Sn Ca Ca Ca Ca Sn Sn Ca Ca Ca Ca Sn Sn Ca Ca Ca Ca Sn Sn Ca Ca Ca Ca Sn Sn Ca Ca Ca Ca Sn Sn Ca Ca Ca Ca Sn Sn Ca Ca Ca Ca Sn Sn Ca Ca Ca Ca Sn Sn Ca Ca Ca Ca Sn Sn Ca Ca Ca Ca Sn Sn Ca Ca Ca Ca Sn Sn Ca Ca Hf Ru Hf Ru Hf Ru Hf Ru Hf Ru Hf Ru Hf Ru Hf Ru Hf Ru Hf Ru Hf Ru Hf Ru Hf Ru Hf Ru Hf Ru Hf Ru Hf Ru Hf Ru Hf Ru Hf Ru Hf Ru Hf Ru Hf Ru Hf Ru Hf Ru Hf Ru Hf Ru Hf Ru Hf Ru Hf Ru Hf Ru Hf Ru Hf Ru Hf Ru Hf Ru Hf Ru", "substrate_atoms": 72, "positions_from_the_learned_potential_A": [[-3.78, 7.79, 7.46], [-3.78, 4.0, 7.95], [-1.26, 5.95, 8.59], [-3.78, 1.11, 9.01], [-1.26, 9.01, 9.7], [-1.25, 3.03, 10.59], [-3.78, 6.54, 11.05], [-3.78, 0.69, 12.15], [-1.26, 8.49, 12.85], [-3.78, 3.72, 12.86], [-1.26, 5.44, 13.59], [-1.26, 1.75, 14.65], [-3.78, 7.78, 15.01], [-3.78, 4.09, 16.07], [-1.26, 5.81, 16.81], [-3.78, 1.04, 16.81], [-1.26, 8.85, 17.54], [-1.26, 3.01, 18.61], [-3.78, 6.52, 18.96], [-3.78, 0.68, 20.03], [-1.26, 8.49, 20.76], [-3.78, 3.72, 20.77], [-1.26, 5.44, 21.5], [-1.26, 1.75, 22.56], [-3.78, 7.78, 22.92], [-3.78, 4.09, 23.98], [-1.26, 5.81, 24.71], [-3.78, 1.04, 24.72], [-1.31, 8.84, 25.46], [-1.22, 2.97, 26.38], [-3.78, 6.46, 27.1], [-3.78, 0.57, 28.19], [-1.25, 8.45, 28.58], [-3.78, 3.73, 29.49], [-0.98, 5.62, 29.57], [-1.08, 1.82, 29.78], [-8.82, 7.79, 7.46], [-8.82, 4.0, 7.95], [-6.3, 5.95, 8.59], [-8.82, 1.11, 9.01], [-6.3, 9.01, 9.7], [-6.3, 3.03, 10.59], [-8.82, 6.54, 11.05], [-8.82, 0.69, 12.15], [-6.3, 8.49, 12.85], [-8.82, 3.72, 12.86], [-6.3, 5.44, 13.59], [-6.3, 1.75, 14.65], [-8.82, 7.78, 15.01], [-8.82, 4.09, 16.07], [-6.3, 5.81, 16.81], [-8.82, 1.04, 16.81], [-6.3, 8.85, 17.54], [-6.3, 3.01, 18.61], [-8.82, 6.52, 18.96], [-8.82, 0.68, 20.03], [-6.3, 8.49, 20.76], [-8.82, 3.72, 20.77], [-6.3, 5.44, 21.5], [-6.3, 1.75, 22.56], [-8.82, 7.78, 22.92], [-8.82, 4.09, 23.98], [-6.3, 5.81, 24.71], [-8.82, 1.04, 24.72], [-6.26, 8.84, 25.45], [-6.33, 2.98, 26.38], [-8.82, 6.49, 26.79], [-8.82, 0.49, 27.8], [-6.31, 8.44, 28.58], [-8.82, 3.63, 28.39], [-6.59, 5.62, 29.57], [-6.49, 1.81, 29.78], [-8.82, 6.16, 42.94], [-0.42, 3.77, 42.8], [-8.82, 3.77, 40.8], [-0.42, 6.16, 40.77], [-8.83, 6.16, 38.55], [-0.42, 3.78, 38.55], [-8.83, 3.78, 36.37], [-0.43, 6.17, 36.38], [-8.82, 6.16, 34.14], [-0.4, 3.77, 34.19], [-8.83, 3.78, 31.86], [-0.41, 6.12, 32.14], [-8.82, 1.39, 42.94], [-0.42, 8.53, 42.8], [-8.82, 8.54, 40.8], [-0.42, 1.39, 40.77], [-8.83, 1.39, 38.55], [-0.42, 8.54, 38.55], [-8.83, 8.53, 36.36], [-0.44, 1.38, 36.38], [-8.82, 1.38, 34.17], [-0.41, 8.53, 34.1], [-8.82, 8.52, 31.84], [-0.38, 1.39, 32.18], [-2.1, 6.16, 42.94], [-3.78, 3.77, 42.8], [-2.1, 3.77, 40.8], [-3.78, 6.16, 40.77], [-2.1, 6.16, 38.55], [-3.78, 3.78, 38.55], [-2.1, 3.77, 36.35], [-3.78, 6.17, 36.36], [-2.11, 6.22, 34.11], [-3.78, 3.77, 34.17], [-2.11, 3.8, 32.11], [-3.78, 6.16, 31.98], [-2.1, 1.39, 42.94], [-3.78, 8.53, 42.8], [-2.1, 8.54, 40.8], [-3.78, 1.39, 40.77], [-2.1, 1.39, 38.55], [-3.78, 8.54, 38.55], [-2.1, 8.54, 36.35], [-3.78, 1.38, 36.36], [-2.11, 1.34, 34.1], [-3.78, 8.55, 34.06], [-2.09, 8.53, 31.74], [-3.78, 1.4, 31.91], [-5.46, 6.16, 42.94], [-7.14, 3.77, 42.8], [-5.46, 3.77, 40.8], [-7.14, 6.16, 40.77], [-5.46, 6.16, 38.55], [-7.15, 3.78, 38.55], [-5.47, 3.77, 36.35], [-7.14, 6.17, 36.38], [-5.46, 6.22, 34.11], [-7.17, 3.77, 34.19], [-5.46, 3.8, 32.12], [-7.16, 6.13, 32.14], [-5.46, 1.39, 42.94], [-7.14, 8.53, 42.8], [-5.46, 8.54, 40.8], [-7.14, 1.39, 40.77], [-5.46, 1.39, 38.55], [-7.15, 8.54, 38.55], [-5.47, 8.54, 36.35], [-7.13, 1.38, 36.38], [-5.45, 1.33, 34.1], [-7.15, 8.53, 34.11], [-5.47, 8.51, 31.75], [-7.18, 1.4, 32.18]], "relaxed_positions_A": [[-3.78, 7.79, 7.46], [-3.78, 4.0, 7.95], [-1.26, 5.95, 8.59], [-3.78, 1.11, 9.01], [-1.26, 9.01, 9.7], [-1.25, 3.03, 10.59], [-3.78, 6.54, 11.05], [-3.78, 0.69, 12.15], [-1.26, 8.49, 12.85], [-3.78, 3.72, 12.86], [-1.26, 5.44, 13.59], [-1.26, 1.75, 14.65], [-3.78, 7.78, 15.01], [-3.78, 4.09, 16.07], [-1.26, 5.81, 16.81], [-3.78, 1.04, 16.81], [-1.26, 8.85, 17.54], [-1.26, 3.01, 18.61], [-3.78, 6.52, 18.96], [-3.78, 0.68, 20.03], [-1.26, 8.49, 20.76], [-3.78, 3.72, 20.77], [-1.26, 5.44, 21.5], [-1.26, 1.75, 22.56], [-3.78, 7.78, 22.92], [-3.78, 4.09, 23.98], [-1.26, 5.81, 24.71], [-3.78, 1.04, 24.72], [-1.32, 8.84, 25.52], [-1.25, 2.96, 26.37], [-3.78, 6.44, 27.14], [-3.78, 0.47, 28.47], [-1.18, 8.42, 28.66], [-3.78, 3.71, 29.55], [-0.99, 5.56, 29.55], [-1.03, 1.83, 29.78], [-8.82, 7.79, 7.46], [-8.82, 4.0, 7.95], [-6.3, 5.95, 8.59], [-8.82, 1.11, 9.01], [-6.3, 9.01, 9.7], [-6.3, 3.03, 10.59], [-8.82, 6.54, 11.05], [-8.82, 0.69, 12.15], [-6.3, 8.49, 12.85], [-8.82, 3.72, 12.86], [-6.3, 5.44, 13.59], [-6.3, 1.75, 14.65], [-8.82, 7.78, 15.01], [-8.82, 4.09, 16.07], [-6.3, 5.81, 16.81], [-8.82, 1.04, 16.81], [-6.3, 8.85, 17.54], [-6.3, 3.01, 18.61], [-8.82, 6.52, 18.96], [-8.82, 0.68, 20.03], [-6.3, 8.49, 20.76], [-8.82, 3.72, 20.77], [-6.3, 5.44, 21.5], [-6.3, 1.75, 22.56], [-8.82, 7.78, 22.92], [-8.82, 4.09, 23.98], [-6.3, 5.81, 24.71], [-8.82, 1.04, 24.72], [-6.24, 8.84, 25.52], [-6.31, 2.96, 26.37], [-8.82, 6.49, 26.83], [-8.82, 0.53, 27.77], [-6.38, 8.42, 28.66], [-8.82, 3.64, 28.4], [-6.58, 5.56, 29.55], [-6.53, 1.83, 29.78], [-8.82, 6.16, 42.93], [-0.42, 3.76, 42.79], [-8.82, 3.77, 40.79], [-0.42, 6.16, 40.76], [-8.82, 6.16, 38.54], [-0.42, 3.77, 38.54], [-8.82, 3.78, 36.37], [-0.43, 6.16, 36.38], [-8.82, 6.16, 34.16], [-0.4, 3.78, 34.22], [-8.82, 3.78, 31.9], [-0.41, 6.11, 32.16], [-8.82, 1.39, 42.93], [-0.42, 8.53, 42.79], [-8.82, 8.54, 40.79], [-0.42, 1.39, 40.76], [-8.82, 1.39, 38.54], [-0.42, 8.54, 38.54], [-8.82, 8.53, 36.35], [-0.44, 1.38, 36.38], [-8.82, 1.38, 34.2], [-0.41, 8.53, 34.13], [-8.82, 8.51, 31.88], [-0.37, 1.43, 32.22], [-2.1, 6.16, 42.93], [-3.78, 3.76, 42.79], [-2.1, 3.77, 40.79], [-3.78, 6.16, 40.76], [-2.1, 6.16, 38.54], [-3.78, 3.77, 38.54], [-2.1, 3.77, 36.35], [-3.78, 6.17, 36.37], [-2.12, 6.23, 34.14], [-3.78, 3.76, 34.19], [-2.07, 3.79, 32.15], [-3.78, 6.2, 32.03], [-2.1, 1.39, 42.93], [-3.78, 8.53, 42.79], [-2.1, 8.54, 40.79], [-3.78, 1.39, 40.76], [-2.1, 1.39, 38.54], [-3.78, 8.54, 38.54], [-2.1, 8.54, 36.36], [-3.78, 1.38, 36.37], [-2.13, 1.32, 34.12], [-3.78, 8.54, 34.1], [-2.13, 8.5, 31.75], [-3.78, 1.35, 31.94], [-5.46, 6.16, 42.93], [-7.14, 3.76, 42.79], [-5.46, 3.77, 40.79], [-7.14, 6.16, 40.76], [-5.46, 6.16, 38.54], [-7.14, 3.77, 38.54], [-5.47, 3.77, 36.35], [-7.14, 6.16, 36.38], [-5.45, 6.23, 34.14], [-7.16, 3.78, 34.22], [-5.49, 3.8, 32.15], [-7.16, 6.11, 32.16], [-5.46, 1.39, 42.93], [-7.14, 8.53, 42.79], [-5.46, 8.54, 40.79], [-7.14, 1.39, 40.76], [-5.46, 1.39, 38.54], [-7.14, 8.54, 38.54], [-5.47, 8.54, 36.36], [-7.13, 1.38, 36.38], [-5.44, 1.32, 34.13], [-7.15, 8.53, 34.13], [-5.44, 8.5, 31.75], [-7.2, 1.43, 32.23]], "largest_force_eV_per_A": 0.024}, "run_times": ["structure search with the learned potential PET-MAD and D3 (144 atoms): 176 s on 16 vCPUs (AMD EPYC).", "r²SCAN+rVV10 potentials and edges of a bulk crystal in our DFT code (12 atoms): 7 s on 16 vCPUs (AMD EPYC).", "HSE06 band edges of a bulk crystal in our DFT code (12 atoms): 13 s on 16 vCPUs (AMD EPYC).", "r²SCAN+rVV10 relaxation of a slab in our DFT code, 3 runs (72 to 144 atoms): 38 to 512 s each on 16 vCPUs (AMD EPYC, Intel Xeon).", "r²SCAN+rVV10 single point of a slab in our DFT code (144 atoms): 533 s on 60 vCPUs (AMD EPYC).", "r²SCAN+rVV10 single point of a slab in our DFT code, 2 runs (72 atoms): 100 to 135 s each on 16 vCPUs (AMD EPYC)."]}